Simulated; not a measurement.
{"formula": "Cd2PbAs2", "space_group": "P-3m1", "property": "Bader charges", "method": {"name": "r²SCAN+rVV10, with Bader's analysis of the density", "program": "our DFT code", "known_error": "In our tests on over 100 crystals, our DFT code's and VASP's mean charges of an element differed by 0.01 e in the median, and by about 0.3 e at most, in perchlorates, where our DFT code's match a calculation with all the electrons."}, "notes": ["A Bader charge is not an oxidation state: in a salt it's usually smaller, and in an alloy it also counts how the atoms share the space.", "Our own script averages the atoms' charges, and gives any maximum of the density on a bond between two like atoms of a non-metal or metalloid to those atoms.", "Electrons between the atoms, as in an electride, count as an atom's unless the density has a maximum there.", "The values leave out spin–orbit coupling."], "caution": "The crystal's structure or ground state is in some doubt; see the notes after the results.", "structure": {"cell": {"a": 4.449, "c": 7.285}, "sites": [["Cd", "2d", "1/3", "2/3", 0.3676], ["Pb", "1a", 0, 0, 0], ["As", "2d", "1/3", "2/3", 0.7568]], "relaxed_in": "r²SCAN+rVV10", "starting_structure": "a guess, made by putting other elements into another crystal's structure, and relaxing or resizing it with learned potentials"}, "values": {"mean_charges_e": {"Cd": 0.52, "Pb": 0.77, "As": -0.9}, "mean_basin_volumes_Å3": {"Cd": 21.5, "Pb": 25.8, "As": 28.1}}, "ground_state": {"method": "r²SCAN+rVV10", "program": "our DFT code", "energy_above_hull_meV_per_atom": 0, "magnetic_order": "none"}, "notes_on_the_results": {"notes": ["The remaining notes are on the crystal's structure and ground state.", "The ground state's bands, in r²SCAN+rVV10, touch or overlap only slightly, and that functional can close a real gap."]}, "run_times": {"this_property": ["Our DFT code, r²SCAN+rVV10 single point with Bader charges (5 atoms, 847 k-points): 20 s on 4 vCPUs (Intel Xeon)."]}}